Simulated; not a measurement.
{"reaction": "Zn(CH3)2 + HCOOH → Zn(HCOO)(CH3) + CH4", "what": "Protolysis in the gas: the HCOO of HCOOH takes the place of CH3 on Zn, and that leaves with its H.", "abbreviations": {"HCOO": "formate"}, "about": "One reaction of two uncharged molecules in the gas. The first is a precursor for atomic layer or chemical vapour deposition, a fragment of one or the product of its earlier exchanges, and the other a co-reactant, etchant, by-product or radical that it may meet. Such reactions run where doses overlap, and are only analogues of those on a surface. The reaction was listed by rule, so the same pair may react faster in another way, and its molecules may never have been made. Each is taken as a monomer, though some, such as BH3 and many of Al's, dimerise. Formulas show which atoms are joined, and no multiple bonds.", "method": {"program": "PySCF 2.15.1, in Gaussian basis sets with density fitting. Elements beyond Kr have scalar-relativistic core potentials, and lighter ones no relativity.", "search": "The learned potential OrbMol-v2 searched each molecule's shapes, conformers and spins. It sought the path from random guesses with the bonds half made, and by drawing the free molecules together, and followed each saddle down on both sides. Isomers of one complex are taken to interconvert freely.", "structures": "The lowest few forms of each molecule and the lowest path's saddles were relaxed in ωB97X-D3(BJ), in def2-TZVP with def2-SVP on C and H. So were that path's intermediates, and the reactants' complex and the deepest one where the potential binds them by over 34 kJ/mol, in one whole spin. That functional also gave the harmonic vibrations (by finite differences), the dipoles, the Mayer bond orders and the Hirshfeld charges, whose free atoms are spherical, spin-restricted Hartree–Fock ones.", "energies": "Single points on those structures in def2-TZVPD, with no counterpoise correction. ωB97M-V is the main method, and each molecule has the spin that is lowest in it. Open shells are unrestricted, and so is a singlet saddle, pair's complex or molecule with a partly filled d shell, where ωB97X-D3(BJ) finds that lower. Those states were tested for stability only in that functional, from which the others start. The d⁰ molecules of Cr, Ru and Os were tested too, unless a doubt says otherwise, but are taken as open shells only where all four functionals prefer that by 8 kJ/mol or more, since exact exchange favours it. Other singlet molecules are restricted and untested. r²SCAN has no exact exchange, and usually puts barriers too low. Spin–orbit coupling is left out, but for the levels of free O, OH and halogen atoms, which are from separate first-order PBE0 runs in our DFT code.", "CCSD(T)": "On restricted Hartree–Fock orbitals with a frozen core, in def2-TZVPP, plus MP2's change on going to def2-QZVPP. It isn't extrapolated to a complete basis. Transition metals' outer s and p shells, and the d shells of Ga to Br and In to I, are correlated in these valence bases with no counterpoise correction, which overbinds their saddles and complexes (by up to 26 kJ/mol, or 39%, in a few tests in MP2).", "thermal_terms": "Ideal gases at 1 bar, of rigid rotors with unscaled harmonic vibrations, each in one conformer. The entropy of modes under about 100 cm⁻¹ is damped by Grimme's formula. All the methods share these terms.", "rates": "Transition-state theory from the free reactants over each saddle, with Eckart's tunnelling. That is in series with their meeting, as hard spheres 5 Å across, and with the products' parting, by detailed balance with such a meeting (or for a single product, with its falling apart at kT/h). They're forward rates, in the limit of high pressure, with any complex in a steady state. An error of 10 kJ/mol changes one eightfold at 300 °C. The shared entropies' error can be tenfold too, and isn't in the spread."}, "known_errors": ["Against measurements on small molecules, ωB97M-V missed three of our five marks. Its reaction enthalpies are off by 7 kJ/mol on average (8%) in 27 cases with no transition metal, which passed, and by 20 (24%) in 14 with one, which missed. Its 16 rates of abstraction are off threefold on average, which passed. Its 12 other rates are off twentyfold, and their changes between like cases by 106%, which missed. The worst are its only two of transition metals: Ti(NMe2)4 with NH3 is ten million times too slow, for no known reason, and Fe(CO)4 with H2, which changes spin, 20,000 times too fast. Its 20 activation energies are off by 7 kJ/mol (42%), which missed. In that order CCSD(T), which lacks that Ti case, is off by 6%, 16%, elevenfold, eightfold and 21%. Four more cases have no calculated rate. Nearly all the rates are of silanes and germanes, and none is of Mo, W, Ru, Rh or Ir, nor of an exchange between centres, a silylation, an addition to an oxo or a transfer of O.", "In 47 random cases with a rate, most of them small, a separate search from other random starts gave one over ten times higher in 1 (2%), by 300,000 times, and over ten times lower in 2.", "DFT refines only the potential's lowest saddle for a stage, unless that fails. "], "molecules": {"Zn(CH3)2": {"spin": "singlet", "reacting_bonds": ["Zn–C 1.94 Å, order 1.01"], "charges_e": ["Zn +0.48"], "dipole_D": 0.0, "symmetry_number": 6}, "HCOOH": {"spin": "singlet", "reacting_bonds": ["H–O 0.97 Å, order 0.95"], "dipole_D": 1.52, "symmetry_number": 1}, "Zn(HCOO)(CH3)": {"spin": "singlet", "reacting_bonds": ["Zn–O 2.07 Å, order 0.44; summed over that group's 2 donor atoms, 0.88"], "charges_e": ["Zn +0.56"], "dipole_D": 0.11, "symmetry_number": 2}, "CH4": {"spin": "singlet", "reacting_bonds": ["H–C 1.10 Å, order 1.00"], "dipole_D": 0.0, "symmetry_number": 12}}, "reaction_enthalpy_at_298_K_kJ_mol": {"ωB97M-V": -121.3, "PW6B95-D3(BJ)": -126.4, "PBE0-D3(BJ)": -117.3, "r²SCAN-D4": -126.3, "CCSD(T)": -127.0, "range": "9.7 kJ/mol, 8% of their mean size", "signs": "agree"}, "of_which_zero_point_kJ_mol": -1.4, "reaction_entropy_at_298_K_J_mol_K": -21.8, "ωB97M-V_reaction_free_energy_at_1_bar_kJ_mol": {"100 °C": -112.9, "200 °C": -110.3, "300 °C": -107.5, "400 °C": -104.6}, "paths": [{"whole_spin": "singlet", "tries": 192, "path": "The lowest found. A lower one may exist.", "stages": [{"saddle_between": "the reactants' complex and the products' complex, by descents in DFT", "imaginary_mode_cm-1": "1179i", "enthalpy_over_the_free_reactants_at_298_K_kJ_mol": {"ωB97M-V": 3.5, "PW6B95-D3(BJ)": 5.8, "PBE0-D3(BJ)": -5.4, "r²SCAN-D4": -14.5, "CCSD(T)": 2.8, "range": "20.3 kJ/mol, of values near zero", "signs": "differ"}, "of_which_zero_point_kJ_mol": -6.6, "entropy_at_298_K_J_mol_K": -157.2, "parting": ["Zn–C 2.11 Å, order 0.63", "H–O 1.21 Å, order 0.49"], "forming": ["Zn–O 2.04 Å, order 0.41", "H–C 1.46 Å, order 0.41"], "charge_on_the_first_reactants_atoms_e": 0.12, "structure_Å": "Zn 0.00 0.00 0.00; C 1.95 -0.03 0.16; H 2.26 -0.52 1.10; H 2.40 -0.60 -0.67; H 2.39 0.98 0.14; C -1.34 1.60 -0.30; H -2.39 1.93 -0.43; H -0.81 1.97 -1.20; H -0.97 2.18 0.57; O -1.07 -1.73 0.13; C -2.31 -1.62 0.01; H -2.94 -2.54 0.07; O -2.93 -0.53 -0.18; H -2.11 0.36 -0.22"}]}], "rates": {"°C": [100, 200, 300, 400], "log10_rate_constant_cm3_per_molecule_and_s": {"ωB97M-V": [-15.0, -14.8, -14.6, -14.5], "PW6B95-D3(BJ)": [-15.2, -15.0, -14.8, -14.6], "PBE0-D3(BJ)": [-13.9, -13.9, -13.9, -13.9], "r²SCAN-D4": [-12.7, -12.9, -13.1, -13.2], "CCSD(T)": [-14.9, -14.7, -14.6, -14.4], "range": [2.5, 2.1, 1.7, 1.4]}, "ωB97M-V_log10_chance_per_collision": [-5.6, -5.4, -5.3, -5.2], "ωB97M-V_limited_at_300_°C_by": "a saddle", "ωB97M-V_tunnelling_factor_at_the_highest_saddle": [1.6, 1.3, 1.2, 1.2]}, "run_times": ["search over shapes, conformers and spins, with the learned potential OrbMol-v2, 4 runs (5 to 9 atoms): 9 to 29 s each on 4 vCPUs (AMD EPYC, Intel Xeon).", "ωB97X-D3(BJ) relaxations and vibrations, and single points in four functionals, in PySCF, 3 runs (5 to 9 atoms): 15 to 146 s each on 4 vCPUs (AMD EPYC).", "ωB97X-D3(BJ) relaxations and vibrations, and single points in four functionals, in PySCF (9 atoms): 189 s on 8 vCPUs (AMD EPYC).", "search for a reaction's path, with the learned potential OrbMol-v2, 2 runs (14 atoms): 410 to 722 s each on 16 vCPUs (AMD EPYC).", "ωB97X-D3(BJ) saddle search and vibrations, and single points in four functionals, in PySCF (14 atoms): 1,084 s on 8 vCPUs (AMD EPYC).", "CCSD(T) in a triple-zeta basis, and MP2 in that and a quadruple-zeta one, in PySCF (14 atoms): 2,056 s on 16 vCPUs (AMD EPYC).", "CCSD(T) in a triple-zeta basis, and MP2 in that and a quadruple-zeta one, in PySCF, 2 runs (9 atoms): 268 to 764 s each on 8 vCPUs (AMD EPYC, Intel Xeon).", "CCSD(T) in a triple-zeta basis, and MP2 in that and a quadruple-zeta one, in PySCF, 2 runs (5 atoms): 7 to 26 s each on 4 vCPUs (AMD EPYC)."]}